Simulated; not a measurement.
{"material": "amorphous Al₆₅Si₃₅ oxynitride with 12% N", "family": "silicate, aluminate and oxynitride glasses", "design": {"Al": 65, "Mg": 0, "Sr": 0, "La": 0, "Y": 0, "Sc": 0, "Ta": 0, "Ti": 0, "nitrogen": 12}, "nominal_atomic_percent": {"Al": 25.19, "Si": 13.56, "O": 53.89, "N": 7.35}, "method": "One small cell of this glass, which a learned potential quenched from the melt. r²SCAN in the DFT code relaxed the atoms without spin, in a cell whose volume the potential had set, and HSE06 was run on the result. A gap lies between a cell's highest filled and lowest empty levels at Γ, so tail and defect states count. The formation energy is from the elements' crystals and O₂ and N₂ molecules, with no correction. The quench is many orders of magnitude faster than any real melt's, and the glass has no hydrogen or pores, so a deposited film may be denser or lighter. This composition may crystallise, unmix or lose nitrogen when it is really melted.", "check_against_measurements": "None of these values has been checked against measurements.", "atoms_in_the_cell": {"Al": 20, "N": 6, "O": 43, "Si": 11}, "shows_crystalline_order": false, "formation_energy_ev_per_atom": -2.779, "r2scan_gap_ev": 3.632, "hse06_gap_ev": 4.602, "relaxation": {"converged": true, "steps": 7, "energy_change_ev": -0.067, "largest_force_left_ev_per_angstrom": 0.042}, "structure_from_the_learned_potential": {"cubic_cell_side_angstrom": 9.931, "positions_angstrom": {"Al": [[5.4, 2.081, 7.139], [8.281, 1.816, 8.66], [0.869, 1.631, 0.671], [6.215, 5.653, 0.989], [7.725, 1.374, 4.358], [2.502, 2.141, 7.427], [1.058, 9.062, 1.176], [7.418, 0.669, 1.229], [0.6, 9.625, 7.956], [4.338, 1.384, 0.176], [9.358, 9.344, 3.307], [3.116, 6.712, 0.758], [1.177, 0.367, 5.046], [3.273, 2.994, 4.615], [6.253, 7.166, 7.203], [0.333, 3.891, 9.2], [8.514, 6.742, 5.796], [1.73, 7.279, 3.374], [6.293, 4.254, 5.055], [7.44, 0.017, 6.933]], "N": [[4.889, 7.201, 1.203], [7.751, 6.224, 1.906], [0.624, 5.911, 2.631], [4.477, 2.235, 3.368], [3.501, 6.976, 3.82], [8.615, 3.583, 8.446]], "O": [[8.566, 7.722, 4.159], [3.916, 2.221, 6.161], [8.981, 0.485, 7.669], [1.725, 3.397, 6.254], [7.794, 0.379, 2.907], [6.947, 2.97, 3.829], [6.686, 1.031, 5.716], [8.758, 1.446, 0.375], [2.122, 3.857, 3.511], [0.327, 7.872, 7.751], [5.662, 4.388, 2.031], [4.081, 2.121, 8.537], [5.683, 7.74, 8.653], [1.041, 5.183, 8.051], [6.887, 9.098, 0.602], [7.251, 5.712, 4.67], [2.388, 7.113, 9.174], [1.019, 8.713, 4.182], [4.531, 4.547, 4.869], [6.368, 3.689, 6.821], [2.734, 5.078, 1.15], [5.97, 1.846, 1.211], [2.922, 1.463, 1.332], [5.003, 6.732, 6.142], [4.142, 9.476, 2.862], [6.364, 4.982, 9.304], [9.814, 6.243, 9.92], [7.498, 8.246, 6.526], [1.652, 0.538, 6.778], [2.387, 1.233, 4.138], [9.374, 0.729, 4.747], [9.851, 5.604, 5.779], [0.599, 0.522, 2.134], [6.056, 7.784, 3.511], [1.109, 9.891, 9.604], [2.25, 7.949, 1.743], [2.516, 5.878, 6.009], [0.662, 3.508, 1.11], [6.639, 1.185, 8.176], [4.386, 9.62, 9.916], [1.309, 2.432, 8.871], [9.521, 8.218, 1.721], [7.574, 5.925, 7.237]], "Si": [[5.731, 2.894, 2.548], [7.36, 6.848, 3.435], [3.444, 1.023, 2.883], [1.573, 4.535, 2.17], [4.579, 7.888, 2.864], [5.496, 8.491, 0.1], [1.249, 4.949, 6.361], [7.283, 4.518, 8.064], [3.907, 6.073, 5.191], [9.382, 6.56, 1.587], [0.919, 6.733, 8.706]]}}, "structure_relaxed_by_dft": {"cubic_cell_side_angstrom": 9.931, "positions_angstrom": {"Al": [[5.373, 2.1, 7.17], [8.279, 1.818, 8.665], [0.85, 1.64, 0.682], [6.206, 5.664, 0.99], [7.723, 1.361, 4.354], [2.491, 2.152, 7.427], [1.091, 9.071, 1.176], [7.413, 0.678, 1.228], [0.601, 9.624, 7.96], [4.32, 1.373, 0.177], [9.37, 9.35, 3.296], [3.118, 6.708, 0.744], [1.188, 0.35, 5.042], [3.284, 2.994, 4.605], [6.255, 7.167, 7.196], [0.315, 3.914, 9.222], [8.51, 6.735, 5.8], [1.734, 7.269, 3.369], [6.292, 4.255, 5.058], [7.441, 0.023, 6.936]], "N": [[4.892, 7.206, 1.193], [7.743, 6.25, 1.896], [0.635, 5.909, 2.632], [4.482, 2.237, 3.371], [3.505, 6.956, 3.807], [8.601, 3.589, 8.463]], "O": [[8.564, 7.721, 4.157], [3.907, 2.226, 6.166], [8.978, 0.484, 7.68], [1.702, 3.402, 6.261], [7.805, 0.378, 2.898], [6.95, 2.974, 3.829], [6.698, 1.035, 5.717], [8.76, 1.447, 0.375], [2.132, 3.837, 3.508], [0.302, 7.869, 7.755], [5.659, 4.403, 2.05], [4.071, 2.136, 8.547], [5.709, 7.75, 8.65], [1.025, 5.187, 8.041], [6.876, 9.115, 0.607], [7.262, 5.706, 4.673], [2.368, 7.127, 9.171], [1.021, 8.702, 4.178], [4.531, 4.54, 4.864], [6.359, 3.698, 6.828], [2.74, 5.08, 1.166], [5.967, 1.853, 1.222], [2.93, 1.431, 1.343], [5.006, 6.711, 6.148], [4.175, 9.469, 2.848], [6.348, 4.984, 9.303], [9.816, 6.205, 9.926], [7.489, 8.248, 6.507], [1.65, 0.536, 6.778], [2.395, 1.212, 4.129], [9.382, 0.711, 4.743], [9.866, 5.621, 5.745], [0.597, 0.521, 2.136], [6.05, 7.755, 3.526], [1.107, 9.905, 9.604], [2.264, 7.941, 1.741], [2.509, 5.875, 5.983], [0.666, 3.517, 1.115], [6.632, 1.201, 8.172], [4.384, 9.622, 9.866], [1.292, 2.447, 8.873], [9.554, 8.215, 1.725], [7.585, 5.931, 7.25]], "Si": [[5.728, 2.903, 2.547], [7.369, 6.843, 3.44], [3.463, 1.012, 2.889], [1.578, 4.532, 2.176], [4.58, 7.879, 2.86], [5.491, 8.493, 0.098], [1.244, 4.95, 6.356], [7.281, 4.528, 8.067], [3.914, 6.07, 5.187], [9.388, 6.557, 1.595], [0.908, 6.724, 8.711]]}}, "run_times": ["a learned potential's quench at 7 K/ps in LAMMPS, 4 melts to a run, 4 runs (400 atoms): 3,909 to 4,590 s each on 4 vCPUs (AMD EPYC).", "a learned potential's quench of 6 small cells in LAMMPS (80 atoms): 261 s on 4 vCPUs (AMD EPYC).", "r²SCAN relaxation, 6 runs (80 atoms): 17 to 42 s each on 16 vCPUs (AMD EPYC, Intel Xeon).", "r²SCAN single point, 6 runs (80 atoms): 5 to 16 s each on 16 vCPUs (AMD EPYC, Intel Xeon).", "HSE06 single point, 6 runs (80 atoms): 15 to 38 s each on 16 vCPUs (AMD EPYC, Intel Xeon)."]}